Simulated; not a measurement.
{"formula": "Mn2Ni9Bi", "space_group": "P4/mmm", "property": "orbital make-up of the electronic states", "method": {"name": "r²SCAN, with Löwdin's projections of the states", "program": "our DFT code", "known_error": "In our tests on 61 crystals, our DFT code and VASP agreed within 0.05 eV on a centre and 1 point on a share nine times in ten, but another choice of orbitals often changes a share by 10 to 60% of itself, and typically moves a centre by 0.1 eV, or by 0.3 for an early metal's d and 0.7 for a metal's p."}, "notes": ["Our DFT code projects the states on free atoms' orbitals, made orthogonal by Löwdin's method, and our own script averages over energy, so counts and shares are approximate.", "A shell's centre is the mean energy of the middle 80% of its filled states, over all its element's atoms, and its marks are the means around their 10% and 90% points. Its count includes its share of the bonds, so a formally empty shell has one too.", "Energies are from the Fermi level, and states are counted down to −12 eV, or −17 for Bi 6s and Bi 6p. A shell may have gaps between its marks, so its centre is a mean and needn't be a level. Weight in a distant band can pull a mark far out, and the centre too.", "Densities of states are of both spins, and are converged to about 5%, except beside narrow peaks and in dips. Those at the Fermi level are averaged over about 0.1 eV, so beside a steep edge they take in its tail.", "The rest of the states lies in shells that aren't named, such as most elements' outer s, or in no orbital, as between the atoms. Most metals' empty p shells aren't projected on, so their neighbours' counts and shares take in part of that weight.", "These states are calculated without spin–orbit coupling, which would split Bi 6p.", "The remaining notes are on the crystal's structure and ground state.", "r²SCAN can give a metal moments that are too large, or that the real one lacks, and can choose the wrong order."], "values": {"filled_shells": {"Mn 3d": {"electrons_per_atom": 5.7, "centre_eV": -2.61, "lower_mark_eV": -4.5, "upper_mark_eV": -0.8}, "Ni 3d": {"electrons_per_atom": 8.8, "centre_eV": -2.05, "lower_mark_eV": -3.8, "upper_mark_eV": -0.8}, "Bi 6s": {"electrons_per_atom": 1.7, "centre_eV": -12.22, "lower_mark_eV": -13.7, "upper_mark_eV": -4.8}, "Bi 6p": {"electrons_per_atom": 3.6, "centre_eV": -5.07, "lower_mark_eV": -7.3, "upper_mark_eV": -1.8}}, "states_at_the_fermi_level_per_eV_per_atom": 0.54, "mean_states_per_eV_per_atom_in_ranges_from_the_fermi_level": {"−1.5 to 0 eV": 1.88, "−0.3 to 0 eV": 0.56, "0 to 0.3 eV": 0.51, "0 to 1.5 eV": 0.46}, "shares_at_the_fermi_level_percent": {"Ni 3d": 74, "Mn 3d": 6, "Bi 6p": 5, "Bi 6s": 1, "the rest": 14}, "states_at_the_fermi_level_per_eV_per_atom_of_its_element": {"Mn 3d": 0.2, "Ni 3d": 0.53, "Bi 6s": 0.037, "Bi 6p": 0.3}}, "structure": {"cell": {"a": 3.649, "c": 10.837}, "sites": [["Mn", "2g", 0, 0, 0.3433], ["Ni", "1c", 0.5, 0.5, 0], ["Ni", "2e", 0, 0.5, 0.5], ["Ni", "2h", 0.5, 0.5, 0.3398], ["Ni", "4i", 0, 0.5, 0.1842], ["Bi", "1a", 0, 0, 0]], "relaxed_in": "r²SCAN", "starting_structure": "a guess, made by putting other elements into a known structure and scaling its cell"}, "ground_state": {"method": "r²SCAN", "program": "our DFT code", "energy_above_hull_meV_per_atom": 87, "magnetic_order": "ferromagnetic"}, "notes_on_the_results": {"notes": ["Within 1.5 eV of the Fermi level the density of states, per eV and atom and averaged over about 0.1 eV, is highest (3.25) at −1.05 eV. Within 1.5 eV of the Fermi level it is lowest (0.28) at +1.20 eV."]}, "run_times": {"this_property": ["Our DFT code, r²SCAN single point with density of states (12 atoms, 400 k-points, 1,944-point k-mesh for the density of states, spin-polarised): 92 s on 16 vCPUs (Intel Xeon)."]}}